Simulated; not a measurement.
{"formula": "RaSeS2", "space_group": "P-42_1m", "property": "effective masses", "method": {"name": "r²SCAN+rVV10 without spin–orbit coupling or phonons, as the bare bands' conductivity masses, averaged over each edge's carriers at 300 K", "program": "The DFT code and BoltzTraP2 26.3.1", "known_error": "In our tests against HSE06 with spin–orbit coupling, r²SCAN's mean masses were 8% off for the electrons of 12 semiconductors and 13% off for the holes of nine, which were mostly too light."}, "notes": ["A carrier's mass is the harmonic mean over directions.", "The distance to the next band is the least at one k-point, among the states within 0.1 eV of the edge.", "Spin–orbit coupling on its heavy atoms can change the masses markedly.", "Spin–orbit coupling splits a degenerate valence top, and can make the holes' density-of-states mass lighter.", "The remaining notes are on the crystal's structure and ground state.", "Nearly all the compounds of Ra from which the hull is built are copies of like elements' compounds, so a missing competing phase is likelier than usual.", "The gap in r²SCAN+rVV10 is typically 20 to 30% too narrow, by our tests."], "values": {"electron_mass_mₑ": 0.82, "electron_masses_by_direction_mₑ": {"in the ab plane": 0.68, "along c": 1.4}, "electron_density_of_states_mass_mₑ": 0.78, "effective_density_of_conduction_states_at_300_K_per_cm3": 1.7e+19, "conduction_bottom_at": "Γ", "distance_to_the_next_conduction_band_eV": 0.14, "hole_mass_mₑ": 1.5, "hole_masses_by_direction_mₑ": {"in the ab plane": 1.6, "along c": 1.4}, "hole_density_of_states_mass_mₑ": 2.2, "effective_density_of_valence_states_at_300_K_per_cm3": 8.2e+19, "valence_top_at": "Γ", "distance_to_the_next_valence_band_eV": 0.0}, "structure": {"cell": {"a": 7.181, "c": 4.197}, "sites": [["Ra", "2a", 0, 0, 0], ["Se", "2c", 0, 0.5, 0.1887], ["S", "4e", 0.1822, 0.6822, 0.4856]], "relaxed_in": "r²SCAN+rVV10", "starting_structure": "a guess, made by putting other elements into another crystal's structure, with its cell estimated from like compounds, by learned potentials and a fit to DFT's volumes"}, "ground_state": {"method": "r²SCAN+rVV10", "program": "dft", "energy_above_hull_meV_per_atom": 0, "magnetic_order": "none"}, "notes_on_the_results": {"notes": ["Two bands meet at the valence top, to within 5 meV."]}, "run_times": {"this_property": ["r²SCAN+rVV10 single point with band energies (8 atoms, 48 k-points, bands at 36 k-points): 30 s on 4 vCPUs (Intel Xeon).", "r²SCAN+rVV10 single point with band energies, 4 runs (8 atoms, 48 k-points): from 22 s (bands at 158 k-points) to 70 s (bands at 320 k-points) on 16 vCPUs (Intel Xeon), summing to 2.5 min.", "BoltzTraP2, band interpolation and Boltzmann transport (8 atoms, 4 bands, 288 irreducible k-points): 5 s on 4 vCPUs (AMD EPYC).", "Together these used 43 vCPU-minutes."]}}